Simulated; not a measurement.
{"formula": "Sc(SO4)(OH)", "space_group": "C2/c", "property": "effective masses", "method": {"name": "r²SCAN without spin–orbit coupling or phonons, as the bare bands' conductivity masses, averaged over each edge's carriers at 300 K", "program": "The DFT code and BoltzTraP2 26.3.1", "known_error": "We have no test on bands as narrow as its holes', whose masses depend strongly on the functional, and whose real carriers often hop as small polarons, while in our tests the electrons' masses of 12 semiconductors were 8% off HSE06's."}, "notes": ["A carrier's mass is the harmonic mean over directions.", "The distance to the next band is the least at one k-point, among the states within 0.1 eV of the edge.", "Coordinates of k are in the reciprocal axes of the conventional cell.", "The remaining notes are on the crystal's structure and ground state.", "The gap in r²SCAN is typically 20 to 30% too narrow, by our tests."], "structure": {"cell": {"a": 7.676, "b": 7.349, "c": 7.673, "beta": 119.42}, "sites": [["Sc", "4c", 0.25, 0.25, 0], ["H", "4e", 0, 0.5176, 0.25], ["S", "4e", 0, 0.1325, 0.25], ["O", "4e", 0, 0.6494, 0.25], ["O", "8f", 0.0895, 0.251, 0.161], ["O", "8f", 0.1555, 0.0165, 0.4065]], "relaxed_in": "r²SCAN", "starting_structure": "a guess, made by putting other elements into another crystal's structure, and relaxing or resizing it with learned potentials"}, "values": {"electron_mass_mₑ": 2.6, "electron_masses_by_direction_mₑ": {"along b": 1.9, "at 11° from the normal to the bc plane": 2.3, "at 11° from c": 4.6}, "electron_density_of_states_mass_mₑ": 2.5, "effective_density_of_conduction_states_at_300_K_per_cm3": 9.8e+19, "conduction_bottom_at": "Γ", "distance_to_the_next_conduction_band_eV": 0.07, "hole_mass_mₑ": 4.7, "hole_masses_by_direction_mₑ": {"at 5° from [10−1]": 2.8, "at 5° from [101]": 6.2, "along b": 8.7}, "hole_density_of_states_mass_mₑ": 11, "effective_density_of_valence_states_at_300_K_per_cm3": 9.4e+20, "valence_top_at": "zone-boundary point k = (0.5, 0.5, −0.5)", "distance_to_the_next_valence_band_eV": 0.0}, "ground_state": {"method": "r²SCAN", "program": "dft", "energy_above_hull_meV_per_atom": 0, "magnetic_order": "none"}, "run_times": {"this_property": ["r²SCAN single point with band energies, 5 runs (16 atoms, 45 k-points): from 5 s (bands at 88 k-points) to 11 s (bands at 291 k-points) on 16 vCPUs, summing to 37 s.", "r²SCAN single point with band energies (16 atoms, 45 k-points, bands at 12 k-points): 14 s on 4 vCPUs (Intel Xeon).", "BoltzTraP2, band interpolation and Boltzmann transport (16 atoms, 10 bands, 512 irreducible k-points): 42 s on 4 vCPUs (AMD EPYC).", "Together these used 14 vCPU-minutes."]}}